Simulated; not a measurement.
{"property": "how strain changes a point defect's energies", "host": "zircon-type HfSiO4", "formula": "HfSiO4", "defect": "F on a site of O paired with a vacancy of Hf", "symbol": "F_O–v_Hf", "method": "Plane-wave PAW DFT, in a supercell of 180 sites with one k-point away from Γ, Gaussian smearing of 0.01 eV and no symmetry, at 0 K and without vibrations, dispersion or spin–orbit coupling. Each charge starts from its own lowest site, structure and spin, which a search of many sites, rebonded shapes and random moves had found in r²SCAN and HSE06, without strain and with an older build. HSE06 relaxed the atoms to 0.005 eV/Å without strain, and to 0.01 at each strain of the series. DD-r²SCAN and r²SCAN each moved the atoms again, without strain. Each method has its own lattice and elastic constants, and its cutoff's middle is 510 eV in HSE06, 570 eV in DD-r²SCAN and 570 eV in r²SCAN. DD-r²SCAN is a dielectric-dependent global hybrid on r²SCAN, whose 26.9% of exact exchange is the inverse of r²SCAN's optical permittivity. Each relaxed cell was searched for lower electronic states. A strained one starts from the unstrained structure and magnetic order, so another form may come lower under strain. Dipoles come from the stress less the perfect supercell's, averaged over the defect's own symmetry. Charged formation energies have Kumagai and Oba's correction, with r²SCAN's static permittivity and its slope in the strain. Their dipoles take the band edge's own slope, in place of the program's estimated offset.", "known_error": "Against measurements, and as a share of their mean size, HSE06 missed the volumes of 12 dopants in Si, Ge, GaAs and diamond by 20% on average, the pressure shifts of 16 levels in Si, Ge, GaAs and InP by 19%, and the traceless dipoles of 6 defects in Si and diamond by 26%, with every clear sign right. Most of those levels' shifts are largely the band's own. No other host was checked, and so no oxide or nitride.", "definitions": "Strain and stress are positive in tension. The conventional cell's a lies along x and its b in the plane of x and y, and tensors are listed as xx, yy, zz, yz, xz and xy. The elastic dipole is minus the formation energy's slope in the strain, with the atoms' chemical potentials fixed. The relaxation volume is that energy's slope in the pressure, where 1 Å³ is 6.24 meV/GPa. It's the crystal's change of volume at a fixed number of sites. An atom's listed neighbours are only its nearest, and may leave out bonds that are over about a tenth longer. So these volumes and the series leave out the new site that a vacancy's atom may take elsewhere, which its formation volume and enthalpy would include. A charged defect's values depend on where its electrons go, and have the Fermi level tied to the valence band's top unless they name the conduction band. Where a strain splits either edge, dipoles and slopes take its mean, while the series takes the highest valence state and the lowest conduction one. Under biaxial strain the crystal is a film on the named plane with a free face, and under uniaxial stress a bar along the named direction with free sides, both by linear elasticity. Slopes are for the printed orientation under each equivalent plane or direction. The series takes at each sign the one that lowers the energy most, as if the defect could turn. Each charge is oriented and turned by itself, so the difference of two charges' printed slopes needn't be a level's. The values hold only for the printed form and its copies under the host's symmetry. Any form on an unlike site or along an unlike bond wasn't strained, though it can lie close in energy and have slopes of the other sign.", "notes": ["By the search it can also take the charge -5, +1 and +2, at which it wasn't strained."], "host_crystal": {"space_group": "I4_1/amd", "a_b_c_Å": {"HSE06": [6.591, 6.591, 5.958], "DD-r²SCAN": [6.552, 6.552, 5.937], "r²SCAN": [6.581, 6.581, 5.971]}, "volume_per_atom_Å3": {"HSE06": 10.78, "DD-r²SCAN": 10.62, "r²SCAN": 10.78}, "bulk_modulus_GPa": {"HSE06": 231, "DD-r²SCAN": 248, "r²SCAN": 235}, "elastic_constants_in_HSE06_GPa": {"C11": 438, "C12": 66, "C13": 155, "C33": 507, "C44": 116, "C66": 53}, "band_gap_eV": {"HSE06": 7.24, "DD-r²SCAN": 8.67, "r²SCAN": 5.99}, "gap_under_pressure_meV_per_GPa": {"HSE06": 24.6, "DD-r²SCAN": 24.3, "r²SCAN": 24.8}, "dipole_to_add_per_unit_charge_for_the_conduction_band_in_HSE06_eV": [5.8, 5.8, 5.3, 0.0, 0.0, 0.0]}, "states": [{"charge": -1, "net_spin_μB": 0, "structure_in_HSE06": {"point_group_within_0.1_Å": "1", "in_words": "One F has 1 Si at 1.61 Å, and lies on a site of O, which in the perfect crystal has 3 neighbours at a mean 2.00 Å. A site of Hf, which in the perfect crystal has 8 neighbours at a mean 2.19 Å, is empty, with 1 O at 1.89 Å, 1 F at 2.19 Å, 3 O at 2.20 to 2.25 Å and 3 O at 2.43 to 2.56 Å from its middle. The host's other largest moves are O by 0.88 Å, O by 0.64 Å, O by 0.43 Å and O by 0.32 Å.", "nearest_atoms_Å": ["F 0.00 -1.06 -0.28", "Si 0.00 -2.32 -1.28", "O 1.55 1.46 1.27", "O -2.16 1.07 0.67", "O -0.01 3.27 -0.06", "O 0.62 2.09 2.17", "O 1.34 1.04 -1.76", "O -1.32 1.03 -1.86", "O -0.03 -0.40 2.37", "O 4.08 1.07 0.63"]}, "Bader_charges_and_volumes_in_HSE06": "F -0.87 e and 13.6 Å³; the perfect host's Hf +2.85 e and 9.4 Å³; the perfect host's O -1.54 e and 13.1 Å³; the perfect host's Si +3.30 e and 2.8 Å³", "elastic_dipole_eV": {"HSE06": [0.6, 12.2, 13.6, -3.5, 0.5, 2.5], "DD-r²SCAN": [-1.3, 10.8, 12.4, -3.5, 0.9, 2.7], "r²SCAN": [-1.0, 10.3, 11.8, -3.5, 0.7, 2.6]}, "relaxation_volume_Å3": {"HSE06": 5.5, "DD-r²SCAN": 4.2, "r²SCAN": 4.3}, "relaxation_volume_with_the_Fermi_level_at_the_conduction_band_Å3": {"HSE06": 1.6, "DD-r²SCAN": 0.3, "r²SCAN": 0.3}, "slopes_of_the_formation_energy": {"meV_per_%_of_biaxial_strain": {"(0 0 1)": {"HSE06": -45, "DD-r²SCAN": -19, "r²SCAN": -20}}, "meV_per_%_of_strain_under_uniaxial_stress": {"[1 0 0]": {"HSE06": 40, "DD-r²SCAN": 55, "r²SCAN": 50}, "[0 1 0]": {"HSE06": -82, "DD-r²SCAN": -72, "r²SCAN": -69}}}}, {"charge": -3, "net_spin_μB": 0, "structure_in_HSE06": {"point_group_within_0.1_Å": "m", "in_words": "One F has 1 Si at 1.61 Å, and lies on a site of O, which in the perfect crystal has 3 neighbours at a mean 2.00 Å. A site of Hf, which in the perfect crystal has 8 neighbours at a mean 2.19 Å, is empty, with 1 F at 2.16 Å, 3 O at 2.22 Å and 4 O at 2.48 to 2.53 Å from its middle.", "nearest_atoms_Å": ["F -1.04 0.00 0.27", "Si -2.31 0.00 1.27", "O 1.04 -2.19 -0.64", "O 1.03 2.19 -0.65", "O 3.24 0.00 0.11", "O -0.31 0.01 -2.34", "O 2.38 0.00 -2.41", "O 1.02 -1.33 1.88", "O 1.02 1.34 1.88"]}, "Bader_charges_and_volumes_in_HSE06": "F -0.87 e and 13.4 Å³", "elastic_dipole_eV": {"HSE06": [12.1, 13.6, 22.0, 0.0, 3.0, 0.0], "DD-r²SCAN": [11.5, 12.9, 21.4, 0.0, 3.1, 0.0], "r²SCAN": [11.1, 12.4, 20.6, 0.0, 3.0, 0.0]}, "relaxation_volume_Å3": {"HSE06": 10.3, "DD-r²SCAN": 9.2, "r²SCAN": 9.4}, "relaxation_volume_with_the_Fermi_level_at_the_conduction_band_Å3": {"HSE06": -1.6, "DD-r²SCAN": -2.4, "r²SCAN": -2.5}, "slopes_of_the_formation_energy": {"meV_per_%_of_biaxial_strain": {"(0 0 1)": {"HSE06": -123, "DD-r²SCAN": -113, "r²SCAN": -107}}, "meV_per_%_of_strain_under_uniaxial_stress": {"[1 0 0]": {"HSE06": -51, "DD-r²SCAN": -46, "r²SCAN": -44}, "[0 1 0]": {"HSE06": -66, "DD-r²SCAN": -61, "r²SCAN": -58}}}}], "levels": [{"transition": "(-1/-3)", "above_the_valence_band_eV": {"HSE06": 1.93, "DD-r²SCAN": 2.59, "r²SCAN": 1.0}, "growth_of_its_distance_from_the_valence_band_meV_per_GPa": {"HSE06": 15, "DD-r²SCAN": 16, "r²SCAN": 16}, "growth_of_its_distance_from_the_conduction_band_meV_per_GPa": {"HSE06": 10, "DD-r²SCAN": 9, "r²SCAN": 9}}], "agreement_of_the_methods": "Each of the defect's volumes and slopes has 3 methods. Of the 12 that aren't close to zero, they agree on every sign, and their range is a median 15% of the largest size. They agree on the order of the charges' volumes.", "series_in_HSE06": {"hydrostatic_pressure": {"volume_change_%": [-1.5, 0.0, 1.5], "pressure_GPa": [3.61, 0.0, -3.33], "band_gap_eV": [7.323, 7.238, 7.152], "charge_-1": {"change_in_formation_energy_meV": [88, 0, -142], "mean_distance_from_F_to_its_1_nearest_Si_Å": [1.607, 1.61, 1.613], "mean_distance_from_an_empty_site_of_Hf_to_its_neighbours_Å": [2.257, 2.281, 2.306]}, "charge_-3": {"change_in_formation_energy_meV": [200, 0, -245], "mean_distance_from_F_to_its_1_nearest_Si_Å": [1.608, 1.612, 1.615], "mean_distance_from_an_empty_site_of_Hf_to_its_neighbours_Å": [2.336, 2.361, 2.386]}, "(-1/-3)_above_the_valence_band_eV": [1.986, 1.93, 1.879]}, "biaxial_strain_on_(0 0 1)": {"strain_%": [-2.0, -1.0, 0.0, 1.0, 2.0], "stress_GPa": [-9.11, -4.33, 0.0, 3.88, 7.31], "volume_change_per_unit_strain": 1.39, "band_gap_eV": [7.374, 7.32, 7.238, 7.15, 7.062], "rise_of_the_valence_top_beyond_its_mean_slope_meV": [-2, 1, 0, 5, 11], "charge_-1": {"change_in_formation_energy_meV": [-85, -3, 0, -84, -248], "mean_distance_from_F_to_its_1_nearest_Si_Å": [1.604, 1.607, 1.61, 1.613, 1.616], "mean_distance_from_an_empty_site_of_Hf_to_its_neighbours_Å": [2.249, 2.265, 2.281, 2.297, 2.311]}, "charge_-3": {"change_in_formation_energy_meV": [110, 84, 0, -165, -384], "mean_distance_from_F_to_its_1_nearest_Si_Å": [1.604, 1.608, 1.612, 1.615, 1.619], "mean_distance_from_an_empty_site_of_Hf_to_its_neighbours_Å": [2.321, 2.341, 2.361, 2.38, 2.399]}, "(-1/-3)_above_the_valence_band_eV": [2.028, 1.974, 1.93, 1.89, 1.862]}, "uniaxial_stress_along_[1 0 0]_unless_another_is_named": {"strain_%": [-1.0, 0.0, 1.0], "stress_GPa": [-4.05, 0.0, 3.74], "volume_change_per_unit_strain": 0.66, "band_gap_eV": [7.277, 7.238, 7.197], "charge_-1": {"direction": ["[1 0 0]", null, "[0 1 0]"], "change_in_formation_energy_meV": [-62, 0, -100], "mean_distance_from_F_to_its_1_nearest_Si_Å": [1.608, 1.61, 1.611], "mean_distance_from_an_empty_site_of_Hf_to_its_neighbours_Å": [2.276, 2.281, 2.292]}, "charge_-3": {"direction": ["[1 0 0]", null, "[0 1 0]"], "change_in_formation_energy_meV": [32, 0, -88], "mean_distance_from_F_to_its_1_nearest_Si_Å": [1.611, 1.612, 1.614], "mean_distance_from_an_empty_site_of_Hf_to_its_neighbours_Å": [2.351, 2.361, 2.37]}, "(-1/-3)_above_the_valence_band_eV": [1.977, 1.93, 1.936]}}, "run_times": ["HSE06 relaxation and search for lower states of the perfect supercell, in the DFT code (180 atoms): 38 s on one H200.", "HSE06 relaxation and search for lower states, in the DFT code, 2 runs (179 atoms): 1,363 to 1,663 s each on 16 vCPUs (AMD EPYC).", "HSE06 relaxations and searches for lower states under strain of the perfect supercell, in the DFT code, 4 runs (180 atoms): 69 to 143 s each on one H200.", "HSE06 relaxations and searches for lower states under strain, in the DFT code, 2 runs (179 atoms): 9,817 to 17,827 s each on 16 vCPUs (AMD EPYC, Intel Xeon).", "DD-r²SCAN relaxation and search for lower states of the perfect supercell, in the DFT code (180 atoms): 55 s on one H200.", "DD-r²SCAN relaxation and search for lower states, in the DFT code, 2 runs (179 atoms): 61 to 63 s each on one H100.", "r²SCAN relaxation and search for lower states of the perfect supercell, in the DFT code (180 atoms): 201 s on 16 vCPUs (AMD EPYC).", "r²SCAN relaxation and search for lower states, in the DFT code, 2 runs (179 atoms): 171 to 429 s each on 16 vCPUs (AMD EPYC, Intel Xeon)."]}